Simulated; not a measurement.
{"property": "migration barrier, by several methods", "host": "HfO2", "host_structure": "monoclinic", "defect": "vacancy of O", "charge": 2, "unpaired_electrons": 0, "definition": "One hop of an atom of O into the fully charged vacancy, over the second shortest distance between two sites of that element (in r²SCAN's perfect crystal, 2.57 Å), counted from the lower of its two ends. It had one elastic band, and no other path or form was sought, so it needn't be the barrier to long-range diffusion. That charge needn't be the stable one. This hop joins two 3-fold coordinated sites. That element also has another sort of site, where the vacancy's energy isn't compared here. Another, unlike hop has about the same length.", "in_every_method": "The structures are r²SCAN's, in fixed supercells on the host's r²SCAN lattice, and the other methods' values are at those. A method shares the doubts of those that it builds on. There is no zero-point, thermal or spin–orbit term, and the two functionals have no added dispersion term. The supercells have no spin polarisation. A charged cell has a uniform background, and no correction, which would nearly cancel in a barrier.", "check_against_measurements": "The measured barriers were in cubic halides, LiH, MgO and SrTiO₃, and all but one were under 1 eV, so they say little of other oxides, nitrides or higher charges, whose errors may be several times as large.", "methods": [{"method": "r²SCAN", "program": "dft", "how": "Plane-wave PAW DFT at 520 eV, in 240 sites. The structures were relaxed with Γ alone, and the value is from single points with one mean-value k-point.", "known_error": "It missed 18 measured barriers of vacancies in simple salts and oxides by 0.10 eV on average (at worst 0.34 too low).", "barrier_eV": 0.96, "energies_of_the_band's_images_as_relaxed_eV": [0.0, 0.23, 0.75, 0.96, 0.75, 0.23, 0.0]}, {"method": "HSE06", "program": "dft", "how": "r²SCAN's value, plus the change from r²SCAN to HSE06 in self-consistent single points, in 96 sites at 520 eV with 2×2×2 k-points.", "known_error": "It missed 18 measured barriers of vacancies in simple salts and oxides by 0.12 eV on average (at worst 0.38 too low).", "barrier_eV": 0.91}, {"method": "RPA+ on r²SCAN's orbitals", "program": "dft", "how": "r²SCAN's value, plus the change from r²SCAN to exact exchange with random-phase correlation and a local short-range correction, evaluated once on r²SCAN's orbitals. That is for the whole cell of 96 sites at 500 eV, without the cores' correlation, at the one k-point (½, ½, 0).", "known_error": "It missed 18 measured barriers of vacancies in simple salts and oxides by 0.09 eV on average (at worst 0.33 too low). Another k-point moved its change by up to 0.24 eV in a test with a small gap, and by 0.03 or less in four others.", "barrier_eV": 1.04, "each_run_with_its_scf": ["73.7 minutes on 60 vCPUs, with 38 GiB", "65.4 minutes on 60 vCPUs, with 38 GiB"]}, {"method": "RPA+ on HSE06's orbitals", "program": "dft", "how": "HSE06's value, plus the change from HSE06 to exact exchange with random-phase correlation and a local short-range correction, evaluated once on HSE06's orbitals. That is for the whole cell of 96 sites at 500 eV, without the cores' correlation, at the one k-point (½, ½, 0).", "known_error": "It missed 18 measured barriers of vacancies in simple salts and oxides by 0.09 eV on average (at worst 0.34 too low). Other k-points moved its change by up to 0.05 eV in five hops in Si and Ge.", "barrier_eV": 1.03, "each_run_with_its_scf": ["90.0 minutes on 60 vCPUs, with 60 GiB", "94.3 minutes on 60 vCPUs, with 60 GiB"]}, {"method": "CCSD(T) embedded in RPA+", "program": "dft", "how": "The value in RPA+ on HSE06's orbitals, plus the change when coupled cluster with singles, doubles and perturbative triples replaces it for 74 electrons on and around 1 O and 3 Hf, in the same cell and at the same k-point. It keeps about 8 to 11 virtual natural orbitals for each occupied one, with an MP2 correction for more. The rest of the crystal stays in RPA+.", "known_error": "It missed 18 measured barriers of vacancies in simple salts and oxides by 0.09 eV on average (at worst 0.34 too low). A larger region or more virtual orbitals moved it by up to 0.03 eV in five simple closed-shell hops.", "barrier_eV": 1.03, "each_run_with_its_scf_and_rpa": ["175.2 minutes on 60 vCPUs, with 79 GiB", "163.2 minutes on 60 vCPUs, with 94 GiB"]}], "warnings_in_those_runs": {"correlation_precision": "With these settings, the correlated method runs partly below double precision."}, "structures": {"about": "r²SCAN's places in the smaller cell, in Å, of the atoms near the change, at the minimum and then at the saddle, where like atoms are paired by nearness. A star marks CCSD(T)'s region.", "unit_cell_ang": [[5.114, 0.0, 0.0], [0.0, 5.182, 0.0], [-0.871, 0.0, 5.223]], "supercell_ang": [[-1.741, 0.0, 10.446], [9.357, 0.0, 5.223], [-0.871, 10.363, 5.223]], "atoms": ["O* 0.00 0.00 0.00 → 0.46 -0.79 -0.66", "Hf* -0.99 -0.48 -1.80 → -0.97 -0.56 -1.89", "Hf* 1.72 -0.90 0.57 → 1.88 -1.01 0.57", "Hf* -1.18 1.58 0.86 → -1.31 1.73 0.93", "O 0.53 -2.47 1.10 → 0.57 -2.50 1.21", "O 0.43 0.79 -2.51 → 0.34 0.93 -2.52", "O -2.37 0.58 -0.78 → -2.18 0.58 -0.70", "O -1.81 -2.09 -0.56 → -1.87 -2.13 -0.56", "O 2.72 0.54 -0.75 → 2.78 0.56 -0.76", "O -0.40 0.86 2.69 → -0.36 0.75 2.55", "O 0.53 2.65 1.14 → 0.53 2.56 1.06", "O 2.91 -2.09 -0.67 → 3.10 -2.15 -0.62", "O 2.36 0.50 1.89 → 2.40 0.48 1.88"]}, "run_times": ["r²SCAN relaxation of the crystal, in the DFT code (12 atoms): 32 s on 16 vCPUs (AMD EPYC).", "r²SCAN relaxation, in the DFT code, 4 runs (95 to 239 atoms): 31 to 65 s each on 16 vCPUs (AMD EPYC).", "r²SCAN elastic band, in the DFT code, 2 runs (95 to 239 atoms): 72 to 170 s each on 32 vCPUs (AMD EPYC).", "r²SCAN single point, in the DFT code, 4 runs (95 to 239 atoms): 44 to 99 s each on 16 vCPUs (AMD EPYC).", "HSE06 single point, in the DFT code, 2 runs (95 atoms): 219 to 254 s each on 16 vCPUs (AMD EPYC).", "RPA+ single point on r²SCAN's orbitals, in the DFT code, 2 runs (95 atoms): 3,923 to 4,423 s each on 60 vCPUs (Intel Xeon).", "RPA+ single point on HSE06's orbitals, in the DFT code, 2 runs (95 atoms): 5,403 to 5,659 s each on 60 vCPUs (Intel Xeon).", "CCSD(T) within RPA+ single point on HSE06's orbitals, in the DFT code, 2 runs (95 atoms): 9,794 to 10,512 s each on 60 vCPUs (Intel Xeon)."]}